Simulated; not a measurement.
{"series": "Reactions with CH3CH2OH in the gas: protolysis, by its H–CH3CH2O, at a precursor's I", "what_changes": "the precursor, which may be a fragment of one or the product of its earlier exchanges, and may never have been made", "about": "These values are gathered from the members' own records, and the series may have further members that aren't given here. A pair of members is compared in the methods that have both. The methods disagree on it if two put it in opposite orders, each by more than any stated margin, and it's otherwise too close to tell if one is within that margin. Signs are counted likewise. A percentage is null where the mean size is within the margin. Agreement between methods doesn't show that they're right.", "quantities": [{"quantity": "the reaction's enthalpy at 298 K, in kJ/mol", "methods_and_checks": ["Single points in def2-TZVPD in PySCF, on ωB97X-D3(BJ) structures (or in a few cases ωB97X-V's) that the learned potential OrbMol-v2 proposed, with harmonic thermal terms. Each is one reaction of free molecules in the gas, which was listed by rule, and the pair may react faster in another way. Against measurements on small molecules, ωB97M-V missed three of our five marks. Its reaction enthalpies are off by 7 kJ/mol on average (8%) in 27 cases with no transition metal, which passed, and by 20 (24%) in 14 with one, which missed. Its 16 rates of abstraction are off threefold on average, which passed. Its 12 other rates are off twentyfold, and their changes between like cases by 106%, which missed. The worst are its only two of transition metals: Ti(NMe2)4 with NH3 is ten million times too slow, for no known reason, and Fe(CO)4 with H2, which changes spin, 20,000 times too fast. Its 20 activation energies are off by 7 kJ/mol (42%), which missed. In that order CCSD(T), which lacks that Ti case, is off by 6%, 16%, elevenfold, eightfold and 21%. Four more cases have no calculated rate. Nearly all the rates are of silanes and germanes, and none is of Mo, W, Ru, Rh or Ir, nor of an exchange between centres, a silylation, an addition to an oxo or a transfer of O."], "members": [{"member": "HfI4 + CH3CH2OH → Hf(CH3CH2O)I3 + HI", "ωB97M-V": -34.3, "PW6B95-D3(BJ)": -22.3, "PBE0-D3(BJ)": -20.6, "r²SCAN-D4": -29.4}, {"member": "SiH2I2 + CH3CH2OH → SiH2IOCH2CH3 + HI", "ωB97M-V": -32.1, "PW6B95-D3(BJ)": -25.7, "PBE0-D3(BJ)": -19.3, "r²SCAN-D4": -29.5}, {"member": "TaI5 + CH3CH2OH → Ta(CH3CH2O)I4 + HI", "ωB97M-V": -70.1, "PW6B95-D3(BJ)": -49.0, "PBE0-D3(BJ)": -49.6, "r²SCAN-D4": -62.4}, {"member": "TiI4 + CH3CH2OH → Ti(CH3CH2O)I3 + HI", "note": "Its own record has doubts.", "ωB97M-V": -42.5, "PBE0-D3(BJ)": -27.1, "r²SCAN-D4": -32.5}], "agreement": {"margin": 4.0, "all methods": {"on_each_member's_sign": {"agree": 4, "disagree": 0}, "on_each_pair's_order": {"agree": 3, "disagree": 0, "too_close_to_tell": 3}}, "PBE0-D3(BJ) against ωB97M-V": {"on_each_member's_sign": {"agree": 4, "disagree": 0}, "on_each_pair's_order": {"agree": 5, "disagree": 0, "too_close_to_tell": 1}, "mean_difference": 15.6, "mean_absolute_difference_as_percent_of_the_mean_size": 34.9, "mean_absolute_difference_in_changes_between_members_as_percent_of_their_mean_size": 20.3}, "r²SCAN-D4 against ωB97M-V": {"on_each_member's_sign": {"agree": 4, "disagree": 0}, "on_each_pair's_order": {"agree": 3, "disagree": 0, "too_close_to_tell": 3}, "mean_difference": 6.3, "mean_absolute_difference_as_percent_of_the_mean_size": 14.1, "mean_absolute_difference_in_changes_between_members_as_percent_of_their_mean_size": 20.5}, "PW6B95-D3(BJ) against ωB97M-V": {"on_each_member's_sign": {"agree": 3, "disagree": 0}, "on_each_pair's_order": {"agree": 2, "disagree": 0, "too_close_to_tell": 1}, "mean_difference": 13.2, "mean_absolute_difference_as_percent_of_the_mean_size": 28.9, "mean_absolute_difference_in_changes_between_members_as_percent_of_their_mean_size": 38.7}}}, {"quantity": "the enthalpy of the fastest path's highest saddle over the free reactants at 298 K, in kJ/mol", "methods_and_checks": ["Single points in def2-TZVPD in PySCF, on ωB97X-D3(BJ) structures (or in a few cases ωB97X-V's) that the learned potential OrbMol-v2 proposed, with harmonic thermal terms. Each is one reaction of free molecules in the gas, which was listed by rule, and the pair may react faster in another way. Against measurements on small molecules, ωB97M-V missed three of our five marks. Its reaction enthalpies are off by 7 kJ/mol on average (8%) in 27 cases with no transition metal, which passed, and by 20 (24%) in 14 with one, which missed. Its 16 rates of abstraction are off threefold on average, which passed. Its 12 other rates are off twentyfold, and their changes between like cases by 106%, which missed. The worst are its only two of transition metals: Ti(NMe2)4 with NH3 is ten million times too slow, for no known reason, and Fe(CO)4 with H2, which changes spin, 20,000 times too fast. Its 20 activation energies are off by 7 kJ/mol (42%), which missed. In that order CCSD(T), which lacks that Ti case, is off by 6%, 16%, elevenfold, eightfold and 21%. Four more cases have no calculated rate. Nearly all the rates are of silanes and germanes, and none is of Mo, W, Ru, Rh or Ir, nor of an exchange between centres, a silylation, an addition to an oxo or a transfer of O."], "members": [{"member": "HfI4 + CH3CH2OH → Hf(CH3CH2O)I3 + HI", "ωB97M-V": -5.4, "PW6B95-D3(BJ)": -0.7, "PBE0-D3(BJ)": -4.3, "r²SCAN-D4": -8.9}, {"member": "SiH2I2 + CH3CH2OH → SiH2IOCH2CH3 + HI", "ωB97M-V": 15.9, "PW6B95-D3(BJ)": 18.8, "PBE0-D3(BJ)": 14.6, "r²SCAN-D4": 12.6}, {"member": "TaI5 + CH3CH2OH → Ta(CH3CH2O)I4 + HI", "ωB97M-V": -13.2, "PW6B95-D3(BJ)": -7.3, "PBE0-D3(BJ)": -10.6, "r²SCAN-D4": -16.9}, {"member": "TiI4 + CH3CH2OH → Ti(CH3CH2O)I3 + HI", "note": "Its own record has doubts.", "ωB97M-V": 14.7, "PBE0-D3(BJ)": 10.0, "r²SCAN-D4": 7.8}], "agreement": {"margin": 4.0, "all methods": {"on_each_member's_sign": {"agree": 3, "disagree": 0, "too_close_to_tell": 1}, "on_each_pair's_order": {"agree": 5, "disagree": 0, "too_close_to_tell": 1}}, "PBE0-D3(BJ) against ωB97M-V": {"on_each_member's_sign": {"agree": 4, "disagree": 0}, "on_each_pair's_order": {"agree": 5, "disagree": 0, "too_close_to_tell": 1}, "mean_difference": -0.575, "mean_absolute_difference_as_percent_of_the_mean_size": 19.7, "mean_absolute_difference_in_changes_between_members_as_percent_of_their_mean_size": 22.6}, "r²SCAN-D4 against ωB97M-V": {"on_each_member's_sign": {"agree": 4, "disagree": 0}, "on_each_pair's_order": {"agree": 5, "disagree": 0, "too_close_to_tell": 1}, "mean_difference": -4.35, "mean_absolute_difference_as_percent_of_the_mean_size": 35.4, "mean_absolute_difference_in_changes_between_members_as_percent_of_their_mean_size": 10.2}, "PW6B95-D3(BJ) against ωB97M-V": {"on_each_member's_sign": {"agree": 2, "disagree": 0, "too_close_to_tell": 1}, "on_each_pair's_order": {"agree": 3, "disagree": 0}, "mean_difference": 4.5, "mean_absolute_difference_as_percent_of_the_mean_size": 39.1, "mean_absolute_difference_in_changes_between_members_as_percent_of_their_mean_size": 10.3}}}]}